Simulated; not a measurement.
{"formula": "La4Pd12Ga", "space_group": "Im-3m", "property": "orbital make-up of the electronic states", "method": {"name": "r²SCAN, with Löwdin's projections of the states", "program": "our DFT code", "known_error": "In our tests on 61 crystals, our DFT code and VASP agreed within 0.05 eV on a centre and 1 point on a share nine times in ten, but another choice of orbitals often changes a share by 10 to 60% of itself, and typically moves a centre by 0.1 eV, or by 0.3 for an early metal's d and 0.7 for a metal's p."}, "notes": ["Our DFT code projects the states on free atoms' orbitals, made orthogonal by Löwdin's method, and our own script averages over energy, so counts and shares are approximate.", "A shell's centre is the mean energy of the middle 80% of its filled states, over all its element's atoms, and its marks are the means around their 10% and 90% points. Its count includes its share of the bonds, so a formally empty shell has one too.", "Energies are from the Fermi level, and states are counted down to −12 eV, or −17 for La 5d, Ga 4s and Ga 4p. A shell may have gaps between its marks, so its centre is a mean and needn't be a level. Weight in a distant band can pull a mark far out, and the centre too.", "Densities of states are of both spins, and are converged to about 5%, except beside narrow peaks and in dips. Those at the Fermi level are averaged over about 0.1 eV, so beside a steep edge they take in its tail.", "The rest of the states lies in shells that aren't named, such as most elements' outer s, or in no orbital, as between the atoms. Most metals' empty p shells aren't projected on, so their neighbours' counts and shares take in part of that weight.", "The d shell of La is wide enough to take in part of the neighbours' states, so its weight in the filled states and at the Fermi level can be too high.", "The f shell of La is empty in the free atom, so its count is mixed in from other states, and its weight in the filled states and at the Fermi level depends much on the projection."], "values": {"filled_shells": {"La 5d": {"electrons_per_atom": 2.0, "centre_eV": -3.32, "lower_mark_eV": -5.0, "upper_mark_eV": -1.0}, "La 4f": {"electrons_per_atom": 0.2, "centre_eV": -2.89, "lower_mark_eV": -4.4, "upper_mark_eV": -1.1}, "Pd 4d": {"electrons_per_atom": 9.3, "centre_eV": -3.28, "lower_mark_eV": -4.7, "upper_mark_eV": -1.9}, "Ga 4s": {"electrons_per_atom": 1.2, "centre_eV": -7.4, "lower_mark_eV": -8.1, "upper_mark_eV": -2.6}, "Ga 4p": {"electrons_per_atom": 2.2, "centre_eV": -3.14, "lower_mark_eV": -5.2, "upper_mark_eV": -0.5}}, "states_at_the_fermi_level_per_eV_per_atom": 0.24, "mean_states_per_eV_per_atom_in_ranges_from_the_fermi_level": {"−1.5 to 0 eV": 0.33, "−0.3 to 0 eV": 0.19, "0 to 0.3 eV": 0.25, "0 to 1.5 eV": 0.51}, "shares_at_the_fermi_level_percent": {"Pd 4d": 27, "Ga 4p": 21, "La 5d": 17, "La 4f": 4, "Ga 4s": 1, "the rest": 30}, "states_at_the_fermi_level_per_eV_per_atom_of_its_element": {"La 5d": 0.18, "La 4f": 0.038, "Pd 4d": 0.094, "Ga 4s": 0.028, "Ga 4p": 0.86}}, "structure": {"cell": {"a": 8.6}, "sites": [["La", "8c", 0.25, 0.25, 0.25], ["Pd", "12d", 0.25, 0, 0.5], ["Pd", "12e", 0.2887, 0, 0], ["Ga", "2a", 0, 0, 0]], "relaxed_in": "r²SCAN", "starting_structure": "a guess, made by putting other elements into another crystal's structure, and relaxing or resizing it with learned potentials"}, "ground_state": {"method": "r²SCAN", "program": "our DFT code", "energy_above_hull_meV_per_atom": 0, "magnetic_order": "none"}, "notes_on_the_results": {"notes": ["Within 1.5 eV of the Fermi level the density of states, per eV and atom and averaged over about 0.1 eV, is highest (1.09) at the lower end of that range. Within 1.5 eV of the Fermi level it is lowest (0.11) at −0.30 eV."]}, "run_times": {"this_property": ["Our DFT code, r²SCAN single point with density of states (17 atoms, 6×6×6 k-mesh, 11×11×11 k-mesh for the density of states): 23 s on 16 vCPUs (AMD EPYC)."]}}